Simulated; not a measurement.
{"material": "amorphous Ge₄₀Si₇Se₅₃", "family": "chalcogenide glasses", "design": {"Ge": 40, "As": 0, "Sb": 0, "Si": 7, "Ga": 0, "chalcogens": {"Se": 100}}, "nominal_atomic_percent": {"Ge": 40, "Si": 7, "Se": 53.0}, "method": "One small cell of this glass, which a learned potential quenched from the melt. r²SCAN-D3 in the DFT code relaxed the atoms without spin, in a cell whose volume the potential had set, and HSE06 was run on the result. A gap lies between a cell's highest filled and lowest empty levels at Γ. The gap without tail states leaves about four orbitals per hundred atoms out of each band. The formation energy is from the elements' crystals, with no correction. The quench is many orders of magnitude faster than any real melt's, and the glass has no hydrogen or pores, so a deposited film may be denser or lighter. This composition may crystallise or unmix when it is really melted. In tests r²SCAN-D3 lowered the potential's resting cells by 20 to 75 meV/atom, so the potential's structures are approximate.", "check_against_measurements": "None of these values has been checked against measurements.", "atoms_in_the_cell": {"Ge": 32, "Se": 42, "Si": 6}, "shows_crystalline_order": false, "formation_energy_ev_per_atom": -0.168, "r2scan_gap_ev": 1.125, "r2scan_gap_without_tail_states_ev": 1.55, "hse06_gap_ev": 1.481, "hse06_gap_without_tail_states_ev": 1.914, "relaxation": {"converged": true, "steps": 18, "energy_change_ev": -3.533, "largest_force_left_ev_per_angstrom": 0.057}, "structure_from_the_learned_potential": {"cubic_cell_side_angstrom": 13.014, "positions_angstrom": {"Ge": [[12.751, 11.458, 2.836], [0.231, 6.809, 9.137], [4.257, 2.007, 3.083], [11.813, 8.128, 2.904], [4.808, 1.081, 9.093], [7.199, 2.19, 6.231], [3.857, 4.445, 6.596], [7.522, 9.608, 9.515], [9.489, 1.809, 5.376], [1.129, 11.692, 7.896], [8.874, 2.347, 12.169], [1.319, 4.555, 9.534], [1.73, 10.893, 12.618], [7.502, 4.621, 7.083], [4.847, 2.26, 5.458], [2.889, 10.087, 9.116], [5.279, 10.019, 12.474], [9.735, 7.714, 7.517], [9.139, 1.453, 8.964], [4.439, 5.98, 1.202], [10.925, 4.347, 8.522], [1.722, 3.647, 0.521], [2.657, 8.41, 6.705], [1.29, 1.151, 6.658], [4.021, 12.865, 1.734], [10.822, 3.634, 4.172], [9.629, 0.72, 2.039], [11.949, 9.917, 10.532], [3.606, 4.509, 10.714], [12.491, 2.875, 12.681], [11.766, 0.35, 12.397], [0.93, 1.32, 3.73]], "Se": [[11.879, 2.055, 2.51], [1.502, 3.73, 7.219], [4.18, 11.349, 3.656], [7.506, 6.979, 8.575], [10.893, 1.477, 7.345], [2.254, 5.893, 12.975], [1.154, 8.669, 10.479], [9.526, 12.732, 4.293], [11.801, 10.647, 8.023], [3.739, 0.5, 6.721], [9.143, 4.406, 2.582], [10.872, 6.814, 9.623], [8.759, 3.679, 9.767], [4.972, 3.56, 8.745], [10.816, 9.301, 4.744], [10.859, 11.72, 0.994], [3.436, 7.531, 4.52], [1.479, 12.933, 1.494], [6.608, 1.375, 11.822], [3.844, 11.487, 11.211], [1.305, 10.732, 5.547], [6.031, 3.205, 2.012], [5.643, 10.105, 7.874], [10.094, 7.84, 1.325], [6.948, 8.853, 3.905], [2.262, 3.442, 2.939], [6.248, 8.373, 11.187], [12.51, 5.822, 3.124], [3.355, 2.341, 12.196], [3.865, 6.72, 8.285], [6.794, 11.058, 0.962], [7.164, 0.465, 7.975], [5.795, 5.154, 12.04], [11.173, 4.928, 12.557], [0.354, 7.303, 6.629], [9.689, 0.189, 10.977], [4.068, 8.696, 1.108], [12.923, 2.756, 10.234], [6.406, 5.381, 4.895], [0.67, 9.284, 2.129], [0.277, 12.134, 10.948], [9.818, 5.381, 6.397]], "Si": [[12.554, 9.434, 6.211], [5.689, 7.875, 7.464], [10.748, 5.682, 1.641], [5.605, 7.485, 5.167], [5.485, 3.023, 12.832], [5.503, 9.936, 2.489]]}}, "structure_relaxed_by_dft": {"cubic_cell_side_angstrom": 13.014, "positions_angstrom": {"Ge": [[0.048, 11.528, 2.449], [0.175, 6.534, 8.916], [4.089, 1.83, 3.219], [11.724, 8.354, 2.763], [4.488, 1.18, 9.143], [6.95, 2.304, 6.435], [3.663, 4.527, 6.523], [7.751, 10.098, 9.21], [8.975, 1.776, 5.119], [1.0, 11.755, 7.992], [9.261, 2.159, 12.797], [1.314, 4.199, 9.394], [2.194, 10.62, 12.5], [7.224, 4.57, 7.581], [4.575, 2.332, 5.61], [3.384, 9.663, 8.983], [5.798, 10.109, 12.544], [9.99, 7.379, 7.006], [9.027, 1.325, 9.076], [4.891, 5.97, 1.545], [10.793, 4.075, 8.175], [1.687, 3.653, 0.688], [2.533, 8.804, 6.448], [0.96, 1.078, 6.634], [4.284, 12.734, 1.753], [10.592, 3.552, 4.171], [9.926, 0.575, 1.852], [11.923, 9.585, 10.449], [3.623, 4.829, 10.929], [12.153, 3.254, 12.732], [11.992, 0.176, 12.201], [0.909, 0.873, 3.899]], "Se": [[11.871, 1.77, 2.777], [1.029, 3.479, 7.038], [4.487, 11.423, 3.868], [7.849, 7.634, 8.384], [10.421, 1.174, 7.12], [2.518, 5.884, 0.68], [0.996, 8.282, 10.297], [8.611, 12.878, 3.737], [11.664, 10.675, 7.942], [3.52, 0.509, 6.823], [9.202, 4.218, 2.123], [10.813, 6.6, 9.298], [8.761, 3.603, 9.666], [4.689, 3.64, 8.796], [10.802, 9.725, 4.52], [10.946, 11.563, 0.882], [3.381, 7.74, 4.431], [1.805, 12.632, 0.942], [6.836, 1.421, 12.33], [4.319, 11.433, 11.247], [1.252, 10.739, 5.448], [5.666, 3.436, 2.289], [5.609, 10.36, 7.681], [9.862, 7.991, 1.353], [7.019, 8.555, 3.929], [2.046, 3.181, 3.153], [7.101, 8.765, 11.191], [12.17, 6.102, 3.325], [3.455, 2.501, 12.294], [4.268, 7.268, 8.991], [7.131, 11.102, 1.246], [6.907, 0.53, 8.129], [6.082, 5.206, 12.336], [11.678, 5.632, 12.541], [0.338, 7.456, 6.451], [9.653, 12.986, 10.995], [4.411, 8.886, 1.073], [12.629, 2.798, 10.337], [5.972, 5.237, 5.124], [0.697, 9.205, 1.894], [0.375, 11.597, 10.844], [9.377, 5.128, 6.208]], "Si": [[12.414, 9.564, 6.091], [5.765, 8.089, 7.474], [10.697, 5.852, 1.548], [5.489, 7.422, 5.231], [5.599, 3.107, 0.034], [5.725, 9.971, 2.683]]}}, "run_times": ["a learned potential's quench at 0.5 K/ps in LAMMPS, 4 melts to a run, 4 runs (400 atoms): 7,090 to 7,189 s each on 4 vCPUs (AMD EPYC).", "a learned potential's quench of 6 small cells in LAMMPS (80 atoms): 209 s on 4 vCPUs (AMD EPYC).", "r²SCAN-D3 relaxation, 6 runs (79 to 81 atoms): 82 to 441 s each on 16 vCPUs (AMD EPYC, Intel Xeon).", "r²SCAN-D3 single point, 6 runs (79 to 81 atoms): 16 to 42 s each on 16 vCPUs (Intel Xeon).", "HSE06 single point, 6 runs (79 to 81 atoms): 170 to 481 s each on 16 vCPUs (AMD EPYC, Intel Xeon)."]}